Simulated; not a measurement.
{"formula": "BaY2Si2S8", "space_group": "Cc", "property": "Bader charges", "method": {"name": "r²SCAN, with Bader's analysis of the density", "program": "our DFT code", "known_error": "In our tests on over 100 crystals, our DFT code's and VASP's mean charges of an element differed by 0.01 e in the median, and by about 0.3 e at most, in perchlorates, where our DFT code's match a calculation with all the electrons."}, "notes": ["A Bader charge is not an oxidation state: in a salt it's usually smaller, and in an alloy it also counts how the atoms share the space.", "Our own script averages the atoms' charges, and gives any maximum of the density on a bond between two like atoms of a non-metal or metalloid to those atoms.", "The remaining notes are on the crystal's structure and ground state.", "The gap in r²SCAN is typically 20 to 30% too narrow, by our tests."], "values": {"mean_charges_e": {"Ba": 1.54, "Y": 2.08, "Si": 2.7, "S": -1.39}, "mean_basin_volumes_Å3": {"Ba": 26.9, "Y": 15.3, "Si": 5.4, "S": 30.3}}, "structure": {"cell": {"a": 15.28, "b": 9.248, "c": 10.236, "beta": 120.89}, "sites": [["Ba", "4a", 0, 0.0611, 0], ["Y", "4a", 0.1656, 0.4027, 0.4944], ["Y", "4a", 0.321, 0.0757, 0.0079], ["Si", "4a", 0.24, 0.2702, 0.2274], ["Si", "4a", 0.4, 0.2215, 0.7646], ["S", "4a", 0.1629, 0.2649, 0.9842], ["S", "4a", 0.1791, 0.1464, 0.342], ["S", "4a", 0.2259, 0.4844, 0.2871], ["S", "4a", 0.2505, 0.1486, 0.6996], ["S", "4a", 0.3812, 0.4279, 0.6666], ["S", "4a", 0.3836, 0.1833, 0.2945], ["S", "4a", 0.483, 0.0939, 0.6949], ["S", "4a", 0.4879, 0.2147, 0.0075]], "relaxed_in": "r²SCAN", "starting_structure": "a guess, made by putting other elements into another crystal's structure, and relaxing or resizing it with learned potentials"}, "ground_state": {"method": "r²SCAN", "program": "our DFT code", "energy_above_hull_meV_per_atom": 10, "magnetic_order": "none"}, "run_times": {"this_property": ["Our DFT code, r²SCAN single point with Bader charges (26 atoms, 64 k-points): 24 s on 16 vCPUs (AMD EPYC)."]}}